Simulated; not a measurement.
{"formula": "Ta3V2Ga3", "space_group": "P6_3/mcm", "property": "orbital make-up of the electronic states", "method": {"name": "r²SCAN, with Löwdin's projections of the states", "program": "our DFT code", "known_error": "In our tests on 61 crystals, our DFT code and VASP agreed within 0.05 eV on a centre and 1 point on a share nine times in ten, but another choice of orbitals often changes a share by 10 to 60% of itself, and typically moves a centre by 0.1 eV, or by 0.3 for an early metal's d and 0.7 for a metal's p."}, "notes": ["Our DFT code projects the states on free atoms' orbitals, made orthogonal by Löwdin's method, and our own script averages over energy, so counts and shares are approximate.", "A shell's centre is the mean energy of the middle 80% of its filled states, over all its element's atoms, and its marks are the means around their 10% and 90% points. Its count includes its share of the bonds, so a formally empty shell has one too.", "Energies are from the Fermi level, and states are counted down to −17 eV. A shell may have gaps between its marks, so its centre is a mean and needn't be a level. Weight in a distant band can pull a mark far out, and the centre too.", "Densities of states are of both spins, and are converged to about 5%, except beside narrow peaks and in dips. Those at the Fermi level are averaged over about 0.1 eV, so beside a steep edge they take in its tail.", "The rest of the states lies in shells that aren't named, such as most elements' outer s, or in no orbital, as between the atoms. Most metals' empty p shells aren't projected on, so their neighbours' counts and shares take in part of that weight.", "These states are calculated without spin–orbit coupling, which would split Ta 5d."], "caution": "The crystal's structure or ground state is in some doubt; see the notes after the results.", "structure": {"cell": {"a": 7.549, "c": 5.038}, "sites": [["Ta", "6g", 0.2338, 0, 0.25], ["V", "4d", "1/3", "2/3", 0], ["Ga", "6g", 0.5928, 0, 0.25]], "relaxed_in": "r²SCAN", "starting_structure": "a guess, made by putting other elements into another crystal's structure, and relaxing or resizing it with learned potentials"}, "values": {"filled_shells": {"Ta 5d": {"electrons_per_atom": 4.0, "centre_eV": -2.19, "lower_mark_eV": -5.3, "upper_mark_eV": -0.6}, "V 3d": {"electrons_per_atom": 3.9, "centre_eV": -1.62, "lower_mark_eV": -4.0, "upper_mark_eV": -0.4}, "Ga 4s": {"electrons_per_atom": 1.1, "centre_eV": -7.22, "lower_mark_eV": -9.3, "upper_mark_eV": -3.4}, "Ga 4p": {"electrons_per_atom": 2.5, "centre_eV": -3.06, "lower_mark_eV": -6.8, "upper_mark_eV": -1.1}}, "states_at_the_fermi_level_per_eV_per_atom": 0.45, "mean_states_per_eV_per_atom_in_ranges_from_the_fermi_level": {"−1.5 to 0 eV": 0.81, "−0.3 to 0 eV": 0.51, "0 to 0.3 eV": 0.74, "0 to 1.5 eV": 0.61}, "shares_at_the_fermi_level_percent": {"Ta 5d": 51, "V 3d": 33, "Ga 4p": 7, "Ga 4s": 3, "the rest": 6}, "states_at_the_fermi_level_per_eV_per_atom_of_its_element": {"Ta 5d": 0.62, "V 3d": 0.6, "Ga 4s": 0.036, "Ga 4p": 0.084}}, "ground_state": {"method": "r²SCAN", "program": "our DFT code", "energy_above_hull_meV_per_atom": 2, "magnetic_order": "antiferromagnetic"}, "notes_on_the_results": {"notes": ["Within 1.5 eV of the Fermi level the density of states, per eV and atom and averaged over about 0.1 eV, is highest (1.35) at the lower end of that range. Within 1.5 eV of the Fermi level it is lowest (0.27) at +0.75 eV.", "The remaining notes are on the crystal's structure and ground state.", "Only some starts reach its moments, and DFT often gives such a metal moments that the real one lacks, so this one's may not be real."]}, "run_times": {"this_property": ["Our DFT code, r²SCAN single point with density of states (16 atoms, 252 k-points, 1,300-point k-mesh for the density of states, spin-polarised): 94 s on 16 vCPUs (AMD EPYC)."]}}